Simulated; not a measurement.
{"material": "Fm-3m Co(100) on I-42m Zr₃GeO₈(001)", "family": "metals on semiconductors and insulators", "design": {"substrate": "Zr3GeO8", "film": "Co Fm-3m", "fit": 1}, "method": "One abrupt interface between two stoichiometric slabs in vacuum, at 0 K, with the film strained to the substrate. Indices are on the axes of each space group's standard setting. Each crystal was relaxed beforehand in r²SCAN+rVV10 in VASP. The learned potential PET-MAD ranked its faces and endings, and with D3 chose the arrangement, and but for magnetic metals and some other magnets set the film's thinning and inner displacements and each slab's far face, which DFT holds as they are. r²SCAN+rVV10 in our DFT code (PAW, 480 eV, dipole correction) relaxed up to 6 Å on each side of the interface, and the same atoms of each slab alone, for up to three pairs of endings. The values are those of the pair with the highest work of separation less the cost of its two cuts, which is the potential's less what the bare slabs gain in DFT. Band edges are those of the unstrained bulk crystals in HSE06, plus any spin–orbit shift from r²SCAN in VASP, lined up by the atoms' potentials in each slab's middle, and followed to the interface along any field there.", "check_against_measurements": {"summary": "The barriers were compared with published measurements on 249 pairs, whatever face was measured and with a pair's two barriers related by its measured gap, and were 0.45 eV off for electrons and 0.53 for holes (root mean square), with the largest misses on wide gaps. Their differences between two substrates under one metal beat predicting none, though for electrons only narrowly without the gaps of over 5 eV, but those between two metals on one substrate didn't: they were 0.44 eV off against 0.38, though 70% of those measured at 0.2 eV or more had the right sign. The works were compared with those of 62 pairs, mostly from liquid drops on ceramics or glass and then raised by 28% (the median by which the solid metals' calculated surface energies exceed their liquids' measured surface tensions), and were 0.76 J/m² too high on average, most of all on nitrides, SiC and diamond, and their differences were worse than predicting none (1.04 against 0.54 J/m²). The dipole is unchecked. Where two metals' barriers were calculated to differ by 0.65 eV or more, the measured difference was typically a third of that, so a ranking of metals is the calculation's, and may not hold in real contacts. The 25 electron barriers that were calculated at 0.6 eV or less, with 1.5 eV or more for holes, were 0.5 eV too low on average. About a fifth of the library was added after this comparison: most of its magnets, ordered alloys and semimetals, every crystal of over 24 atoms, and those with Pr, Nd or a noble gas. Eleven electron barriers with those metals, seven of them Cr's, were then 0.77 eV off, or 0.43 without Cr on BN, which was 2.2 eV too low. Three more were stopped unfinished.", "properties": {"electron barrier": {"bar": "missed, with an error in a change of substrate of 0.63 eV, against a bar of 0.40 and 1.31 for predicting no change", "least_change_taken_as_resolved": "0.65 eV"}, "hole barrier": {"bar": "missed, with an error in a change of substrate of 0.80 eV, against a bar of 0.40 and 1.71 for predicting no change", "least_change_taken_as_resolved": "0.8 eV"}}, "failed": {"a barrier's change between two metals on one substrate": "an error of 0.44 eV, against a bar of 0.40 and 0.38 for predicting no change", "work of separation": "an error in a change of 1.04 J/m², against a bar of 0.45 and 0.54 for predicting no change"}}, "warnings": ["Nothing tests how far the two crystals would react in time, or whether this interface could be grown. Other faces, endings or oxygen contents can give very different values."], "caution": "Some of these results are doubtful; see the notes after them.", "substrate": {"formula": "Zr3GeO8", "space_group": "I-42m", "lattice_lengths_A": [5.009, 5.009, 10.454], "face": "(001)", "cells_in_the_ending": 1, "outer_planes_before_relaxing": "O₂, Zr₂ at 1.0 Å, O₂ at 1.9 Å, O₂ at 2.6 Å", "on_the_relaxed_bare_face": "each element's outermost atom lies at a depth of 0.0 Å for O, 0.9 Å for Zr and 3.6 Å for Ge", "hse06_gap_eV": 5.72, "r2scan_rvv10_gap_without_spin_orbit_coupling_eV": 4.58, "spin_orbit_coupling_included": true, "bare_ionisation_energy_eV": 8.82, "bare_electron_affinity_eV": 3.11}, "film": {"formula": "Co", "space_group": "Fm-3m", "lattice_lengths_A": [3.502, 3.502, 3.502], "face": "(100)", "cells_in_the_ending": 1, "outer_planes_before_relaxing": "Co, Co at 1.8 Å", "note": "The lattice lengths are the unstrained crystal's, and the bare levels the strained film's.", "bare_work_function_eV": 4.46}, "fit": "4 cells of Co(100) on 1 of Zr₃GeO₈(001), with [01-1] along [100], in 25.1 Å² and 76 atoms; the film is strained by +1.1% and +1.1% in the plane and −1.2% along its normal", "values": {"electron_barrier_eV": 1.3, "hole_barrier_eV": 4.42, "work_of_separation_J_per_m2": 1.58, "shortest_distance_across_A": 2.01, "interface_dipole_eV": 0.06}, "standard_errors": {}, "definitions": {"electron_barrier_eV": "The substrate's conduction edge less the Fermi level.", "hole_barrier_eV": "The Fermi level less the substrate's valence edge.", "work_of_separation_J_per_m2": "The energy to part the interface into two relaxed slabs, with the film still strained.", "shortest_distance_across_A": "The shortest distance between an atom of the substrate and one of the film.", "interface_dipole_eV": "How far joining raises the film's levels against the substrate's, from where a common vacuum level puts them."}, "search": ["the learned potential PET-MAD, with D3's dispersion, relaxed 32 placings of 2 pairs of endings, and has a work of separation of 2.16 J/m² for this one", "Zr₃GeO₈ ends, before relaxing and in one cell of its face, in O₂, Zr₂ at 1.0 Å, O₂ at 1.9 Å, O₂ at 2.6 Å", "the potential has no spin, and was given Ni in place of Co", "in the search, ferromagnetic Co kept its bulk's structure throughout"], "other_endings": ["in the same DFT with Zr₃GeO₈ ending in O₂, ZrGe at 0.9 Å, O₂ at 1.9 Å, O₂ at 2.6 Å, which ranks 0.14 J/m² behind: electron barrier 1.82 eV, hole barrier 3.89 eV, dipole −0.30 eV and work of separation 1.44 J/m², with a bare ionisation energy of 8.66 eV for Zr₃GeO₈ and Co–O nearest across (its joined cell's furthest atom, of O, moved 0.53 Å)"], "bonding": "shortest distance across 2.01 Å (Co–O, the film's atom first); contacts within 1.17 times their covalent radii and 0.7 Å of both atoms' shortest: Co–O 15.9 per nm² at 2.01–2.08 Å", "structure": {"cell_A": [[5.009, 0.0, 0.0], [0.0, 5.009, 0.0], [0.0, 0.0, 46.08]], "symbols": "O O Zr Ge O O O O Zr Zr O O O O Zr Ge O O O O Zr Zr O O O O Zr Ge O O O O Zr Zr O O O O Zr Ge O O O O Zr Zr O O Co Co Co Co Co Co Co Co Co Co Co Co Co Co Co Co Co Co Co Co Co Co Co Co Co Co Co Co", "substrate_atoms": 48, "positions_from_the_learned_potential_A": [[3.66, 3.67, 7.03], [1.33, 1.34, 7.03], [5.0, 0.0, 7.97], [2.5, 2.51, 7.74], [3.58, 1.42, 8.7], [1.42, 3.58, 8.7], [0.96, 0.97, 9.63], [4.04, 4.04, 9.63], [5.01, 2.51, 10.52], [2.5, 0.0, 10.52], [3.48, 1.53, 11.45], [1.53, 3.48, 11.45], [1.07, 1.07, 12.22], [3.94, 3.94, 12.22], [2.5, 2.5, 13.15], [0.0, 0.0, 13.15], [1.07, 3.94, 14.09], [3.94, 1.07, 14.09], [3.49, 3.49, 14.82], [1.52, 1.52, 14.82], [2.5, 0.0, 15.77], [0.0, 2.5, 15.77], [0.99, 4.02, 16.72], [4.02, 0.99, 16.72], [3.57, 3.57, 17.44], [1.44, 1.44, 17.44], [0.0, 0.0, 18.38], [2.5, 2.5, 18.38], [3.57, 1.44, 19.32], [1.44, 3.57, 19.32], [0.99, 0.99, 20.04], [4.02, 4.02, 20.04], [0.0, 2.5, 20.99], [2.5, 0.0, 20.99], [3.5, 1.51, 21.98], [1.51, 3.5, 21.98], [1.07, 1.08, 22.7], [3.94, 3.93, 22.69], [2.5, 2.5, 23.59], [0.0, 5.01, 23.6], [1.06, 3.96, 24.57], [3.95, 1.04, 24.58], [3.49, 3.47, 25.29], [1.52, 1.53, 25.29], [2.5, 5.0, 26.15], [5.01, 2.5, 26.18], [1.19, 3.84, 27.21], [3.79, 1.19, 27.22], [4.99, 1.27, 39.05], [1.23, 0.02, 37.32], [4.99, 1.27, 35.59], [1.23, 0.02, 33.86], [4.99, 1.27, 32.13], [1.23, 0.02, 30.4], [4.99, 1.27, 28.67], [2.49, 1.27, 39.05], [3.74, 0.02, 37.32], [2.49, 1.27, 35.59], [3.74, 0.02, 33.86], [2.49, 1.27, 32.13], [3.74, 0.02, 30.4], [2.49, 1.27, 28.67], [4.99, 3.77, 39.05], [1.23, 2.52, 37.32], [4.99, 3.77, 35.59], [1.23, 2.52, 33.86], [4.99, 3.77, 32.13], [1.23, 2.52, 30.4], [4.99, 3.77, 28.67], [2.49, 3.77, 39.05], [3.74, 2.52, 37.32], [2.49, 3.77, 35.59], [3.74, 2.52, 33.86], [2.49, 3.77, 32.13], [3.74, 2.52, 30.4], [2.49, 3.77, 28.67]], "relaxed_positions_A": [[3.66, 3.67, 7.03], [1.33, 1.34, 7.03], [5.0, 0.0, 7.97], [2.5, 2.51, 7.74], [3.58, 1.42, 8.7], [1.42, 3.58, 8.7], [0.96, 0.97, 9.63], [4.04, 4.04, 9.63], [5.01, 2.51, 10.52], [2.5, 0.0, 10.52], [3.48, 1.53, 11.45], [1.53, 3.48, 11.45], [1.07, 1.07, 12.22], [3.94, 3.94, 12.22], [2.5, 2.5, 13.15], [0.0, 0.0, 13.15], [1.07, 3.94, 14.09], [3.94, 1.07, 14.09], [3.49, 3.49, 14.82], [1.52, 1.52, 14.82], [2.5, 0.0, 15.77], [0.0, 2.5, 15.77], [0.99, 4.02, 16.72], [4.02, 0.99, 16.72], [3.57, 3.57, 17.44], [1.44, 1.44, 17.44], [0.0, 0.0, 18.38], [2.5, 2.5, 18.38], [3.57, 1.44, 19.32], [1.44, 3.57, 19.32], [0.99, 0.99, 20.04], [4.02, 4.02, 20.04], [0.0, 2.5, 20.99], [2.5, 0.0, 20.99], [3.49, 1.52, 21.94], [1.52, 3.49, 21.94], [1.07, 1.07, 22.67], [3.94, 3.94, 22.67], [2.5, 2.5, 23.61], [-0.0, 5.01, 23.58], [1.06, 3.95, 24.52], [3.94, 1.06, 24.52], [3.48, 3.48, 25.28], [1.52, 1.53, 25.28], [2.5, 5.01, 26.16], [5.01, 2.51, 26.18], [1.13, 3.88, 27.16], [3.86, 1.15, 27.16], [4.99, 1.27, 39.08], [1.24, 0.01, 37.35], [4.99, 1.27, 35.62], [1.24, 0.01, 33.89], [4.99, 1.26, 32.17], [1.25, 0.04, 30.46], [5.01, 1.26, 28.8], [2.49, 1.27, 39.08], [3.74, 0.01, 37.35], [2.49, 1.27, 35.62], [3.74, 0.01, 33.89], [2.49, 1.27, 32.18], [3.73, -0.01, 30.46], [2.55, 1.27, 28.77], [4.99, 3.77, 39.08], [1.24, 2.52, 37.35], [4.99, 3.77, 35.62], [1.24, 2.52, 33.89], [5.0, 3.77, 32.17], [1.24, 2.5, 30.45], [4.97, 3.78, 28.8], [2.49, 3.77, 39.08], [3.74, 2.52, 37.35], [2.49, 3.77, 35.62], [3.74, 2.52, 33.89], [2.48, 3.77, 32.18], [3.74, 2.53, 30.45], [2.43, 3.76, 28.77]], "largest_force_eV_per_A": 0.07}, "notes_on_the_results": {"known_limit": "Against measurements of liquid metals on crystals with a gap, this method's works of separation did worse than predicting no change. They are those of ideal, clean faces, and can be many times the measured ones, above all on diamond, SiC and nitrides. Our DFT code often warns that a k-mesh, which is shifted off Γ, lacks the crystal's symmetry. For 107 bulk crystals with that warning, the HSE06 gaps were within 0.1 eV of VASP's. Its effect on the slabs is untested. "}, "run_times": ["structure search with the learned potential PET-MAD and D3 (76 atoms): 168 s on 16 vCPUs (Intel Xeon).", "r²SCAN+rVV10 potentials and edges of a bulk crystal in our DFT code (12 atoms): 9 s on 16 vCPUs (Intel Xeon).", "HSE06 band edges of a bulk crystal in our DFT code (12 atoms): 13 s on 16 vCPUs (AMD EPYC).", "r²SCAN+rVV10 relaxation of a slab in our DFT code, 5 runs (28 to 76 atoms): 33 to 874 s each on 16 vCPUs (AMD EPYC, Intel Xeon).", "r²SCAN+rVV10 single point of a slab in our DFT code, 5 runs (28 to 76 atoms): 22 to 300 s each on 16 vCPUs (AMD EPYC, Intel Xeon)."]}